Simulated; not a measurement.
{"series": "The ideal strength of tetragonal crystals in shear on (0 1 0) along [0 0 1]", "what_changes": "the crystal", "about": "These values are gathered from the members' own records, and the series may have further members that aren't given here. A pair of members is compared in the methods that have both. The methods disagree on it if two put it in opposite orders, each by more than any stated margin, and it's otherwise too close to tell if one is within that margin. Signs are counted likewise. A percentage is null where the mean size is within the margin. Agreement between methods doesn't show that they're right.", "quantities": [{"quantity": "the peak stress, in GPa", "methods_and_checks": ["The ideal strength is the first peak of the true stress against the engineering strain, along a path that keeps the cell's periodicity and the symmetry that the load leaves. It is an upper bound for a crystal with no defects, and real ones usually fail far below it. Each functional followed its own path in VASP 6.6.1 (a patched build), but any value of HSE06's is an estimate from a single point. On the cases calculated so far, the main method missed its check against published measurements, most of them taken from abstracts or at second hand: a crystal's lowest limit in shear differed from the stress at an indenter's first pop-in by 38% (1.9 GPa) at the median of 22 crystals, and was the higher in 12, and the order was right in 83% of the pairs whose measurements differ by over 30%."], "members": [{"member": "tetragonal ZrO2", "note": "In RPBE there is no peak. The crystal gave way before a strain of 0.35%, so it has no strength under this load that could be resolved.", "r2SCAN": 0.83, "PBEsol": 1.05, "HSE06": 0.58}, {"member": "tetragonal HfO2", "note": "In RPBE there is no peak. The crystal gave way before a strain of 0.35%, so it has no strength under this load that could be resolved.", "r2SCAN": 0.56, "PBEsol": 0.79, "HSE06": 0.41}], "agreement": {"margin": 0.2, "all methods": {"on_each_member's_sign": {"agree": 2, "disagree": 0}, "on_each_pair's_order": {"agree": 0, "disagree": 0, "too_close_to_tell": 1}}, "PBEsol against r2SCAN": {"on_each_member's_sign": {"agree": 2, "disagree": 0}, "on_each_pair's_order": {"agree": 1, "disagree": 0}, "mean_difference": 0.225, "mean_absolute_difference_as_percent_of_the_mean_size": 32.4, "mean_absolute_difference_in_changes_between_members_as_percent_of_their_mean_size": 3.7}, "HSE06 against r2SCAN": {"on_each_member's_sign": {"agree": 2, "disagree": 0}, "on_each_pair's_order": {"agree": 0, "disagree": 0, "too_close_to_tell": 1}, "mean_difference": -0.2, "mean_absolute_difference_as_percent_of_the_mean_size": 28.8, "mean_absolute_difference_in_changes_between_members_as_percent_of_their_mean_size": 37.0}}}, {"quantity": "the strain at the peak, in per cent", "methods_and_checks": ["The ideal strength is the first peak of the true stress against the engineering strain, along a path that keeps the cell's periodicity and the symmetry that the load leaves. It is an upper bound for a crystal with no defects, and real ones usually fail far below it. Each functional followed its own path in VASP 6.6.1 (a patched build), but any value of HSE06's is an estimate from a single point. On the cases calculated so far, the main method missed its check against published measurements, most of them taken from abstracts or at second hand: a crystal's lowest limit in shear differed from the stress at an indenter's first pop-in by 38% (1.9 GPa) at the median of 22 crystals, and was the higher in 12, and the order was right in 83% of the pairs whose measurements differ by over 30%."], "members": [{"member": "tetragonal ZrO2", "note": "In RPBE there is no peak. The crystal gave way before a strain of 0.35%, so it has no strength under this load that could be resolved.", "r2SCAN": 5.2, "PBEsol": 5.2}, {"member": "tetragonal HfO2", "note": "In RPBE there is no peak. The crystal gave way before a strain of 0.35%, so it has no strength under this load that could be resolved.", "r2SCAN": 3.5, "PBEsol": 4.4}], "agreement": {"margin": 2.0, "PBEsol against r2SCAN": {"on_each_member's_sign": {"agree": 2, "disagree": 0}, "on_each_pair's_order": {"agree": 0, "disagree": 0, "too_close_to_tell": 1}, "mean_difference": 0.45, "mean_absolute_difference_as_percent_of_the_mean_size": 10.3, "mean_absolute_difference_in_changes_between_members_as_percent_of_their_mean_size": null}}}]}